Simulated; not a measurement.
{"formula": "Ba3Ga5", "space_group": "Cmcm", "property": "Bader charges", "method": {"name": "r²SCAN, with Bader's analysis of the density", "program": "our DFT code", "known_error": "In our tests on over 100 crystals, our DFT code's and VASP's mean charges of an element differed by 0.01 e in the median, and by about 0.3 e at most, in perchlorates, where our DFT code's match a calculation with all the electrons."}, "notes": ["Sites are numbered by element in the order of the structure's list, and are given only where an element's atoms differ by 0.05 e or more.", "A Bader charge is not an oxidation state: in a salt it's usually smaller, and in an alloy it also counts how the atoms share the space.", "Our own script averages the atoms' charges, and gives any maximum of the density on a bond between two like atoms of a non-metal or metalloid to those atoms.", "Electrons between the atoms, as in an electride, count as an atom's unless the density has a maximum there."], "caution": "The crystal's structure or ground state is in some doubt; see the notes after the results.", "values": {"mean_charges_e": {"Ba": 1.13, "Ga": -0.68}, "charges_of_unlike_sites_e": {"Ga1": -0.98, "Ga2": -0.59, "Ga3": -0.62}, "mean_basin_volumes_Å3": {"Ba": 30.6, "Ga": 28.2}}, "structure": {"cell": {"a": 4.483, "b": 12.894, "c": 16.111}, "sites": [["Ba", "4c", 0, 0.1414, 0.25], ["Ba", "8f", 0, 0.4336, 0.0997], ["Ga", "4c", 0, 0.8419, 0.25], ["Ga", "8f", 0, 0.1659, 0.0381], ["Ga", "8f", 0, 0.2664, 0.6057]], "relaxed_in": "r²SCAN", "starting_structure": "a guess, made by putting other elements into another crystal's structure, and relaxing or resizing it with learned potentials"}, "ground_state": {"method": "r²SCAN", "program": "our DFT code", "energy_above_hull_meV_per_atom": 31, "magnetic_order": "none"}, "notes_on_the_results": {"notes": ["The remaining notes are on the crystal's structure and ground state.", "The crystal's relaxation moved far from the starting structure."]}, "run_times": {"this_property": ["Our DFT code, r²SCAN single point with Bader charges (16 atoms, 192 k-points): 45 s on 16 vCPUs (Intel Xeon)."]}}